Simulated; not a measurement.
{"reaction": "MoO2Br2 + CH3C(O)OH → MoO2(CH3C(O)O)Br + HBr", "what": "Protolysis in the gas: the CH3C(O)O of CH3C(O)OH takes the place of Br on Mo, and that leaves with its H.", "abbreviations": {"CH3C(O)O": "acetate"}, "about": "One reaction of two uncharged molecules in the gas. The first is a precursor for atomic layer or chemical vapour deposition, a fragment of one or the product of its earlier exchanges, and the other a co-reactant, etchant, by-product or radical that it may meet. Such reactions run where doses overlap, and are only analogues of those on a surface. The reaction was listed by rule, so the same pair may react faster in another way, and its molecules may never have been made. Each is taken as a monomer, though some, such as BH3 and many of Al's, dimerise. Formulas show which atoms are joined, and no multiple bonds.", "method": {"program": "PySCF 2.15.1, in Gaussian basis sets with density fitting. Elements beyond Kr have scalar-relativistic core potentials, and lighter ones no relativity.", "search": "The learned potential OrbMol-v2 searched each molecule's shapes, conformers and spins. It sought the path from random guesses with the bonds half made, and by drawing the free molecules together, and followed each saddle down on both sides. Isomers of one complex are taken to interconvert freely.", "structures": "The lowest few forms of each molecule and the lowest path's saddles were relaxed in ωB97X-D3(BJ), in def2-TZVP with def2-SVP on C and H. So were that path's intermediates, and the reactants' complex and the deepest one where the potential binds them by over 34 kJ/mol, in one whole spin. That functional also gave the harmonic vibrations (by finite differences), the dipoles, the Mayer bond orders and the Hirshfeld charges, whose free atoms are spherical, spin-restricted Hartree–Fock ones.", "energies": "Single points on those structures in def2-TZVPD, with no counterpoise correction. ωB97M-V is the main method, and each molecule has the spin that is lowest in it. Open shells are unrestricted, and so is a singlet saddle, pair's complex or molecule with a partly filled d shell, where ωB97X-D3(BJ) finds that lower. Those states were tested for stability only in that functional, from which the others start. The d⁰ molecules of Cr, Ru and Os were tested too, unless a doubt says otherwise, but are taken as open shells only where all four functionals prefer that by 8 kJ/mol or more, since exact exchange favours it. Other singlet molecules are restricted and untested. r²SCAN has no exact exchange, and usually puts barriers too low. Spin–orbit coupling is left out, but for the levels of free O, OH and halogen atoms, which are from separate first-order PBE0 runs in our DFT code.", "CCSD(T)": "On restricted Hartree–Fock orbitals with a frozen core, in def2-TZVPP, plus MP2's change on going to def2-QZVPP. It isn't extrapolated to a complete basis. Transition metals' outer s and p shells, and the d shells of Ga to Br and In to I, are correlated in these valence bases with no counterpoise correction, which overbinds their saddles and complexes (by up to 26 kJ/mol, or 39%, in a few tests in MP2).", "thermal_terms": "Ideal gases at 1 bar, of rigid rotors with unscaled harmonic vibrations, each in one conformer. The entropy of modes under about 100 cm⁻¹ is damped by Grimme's formula. All the methods share these terms.", "rates": "Transition-state theory from the free reactants over each saddle, with Eckart's tunnelling. That is in series with their meeting, as hard spheres 5 Å across, and with the products' parting, by detailed balance with such a meeting (or for a single product, with its falling apart at kT/h). They're forward rates, in the limit of high pressure, with any complex in a steady state. An error of 10 kJ/mol changes one eightfold at 300 °C. The shared entropies' error can be tenfold too, and isn't in the spread."}, "known_errors": ["Against measurements on small molecules, ωB97M-V missed three of our five marks. Its reaction enthalpies are off by 7 kJ/mol on average (8%) in 27 cases with no transition metal, which passed, and by 20 (24%) in 14 with one, which missed. Its 16 rates of abstraction are off threefold on average, which passed. Its 12 other rates are off twentyfold, and their changes between like cases by 106%, which missed. The worst are its only two of transition metals: Ti(NMe2)4 with NH3 is ten million times too slow, for no known reason, and Fe(CO)4 with H2, which changes spin, 20,000 times too fast. Its 20 activation energies are off by 7 kJ/mol (42%), which missed. In that order CCSD(T), which lacks that Ti case, is off by 6%, 16%, elevenfold, eightfold and 21%. Four more cases have no calculated rate. Nearly all the rates are of silanes and germanes, and none is of Mo, W, Ru, Rh or Ir, nor of an exchange between centres, a silylation, an addition to an oxo or a transfer of O.", "In 47 random cases with a rate, most of them small, a separate search from other random starts gave one over ten times higher in 1 (2%), by 300,000 times, and over ten times lower in 2.", "DFT refines only the potential's lowest saddle for a stage, unless that fails. "], "molecules": {"MoO2Br2": {"spin": "singlet", "reacting_bonds": ["Mo–Br 2.38 Å, order 1.03"], "charges_e": ["Mo +0.83"], "dipole_D": 1.25, "symmetry_number": 2}, "CH3C(O)OH": {"spin": "singlet", "reacting_bonds": ["H–O 0.97 Å, order 0.95"], "dipole_D": 1.77, "symmetry_number": 1}, "MoO2(CH3C(O)O)Br": {"spin": "singlet", "reacting_bonds": ["Mo–O 2.12 Å, order 0.51; summed over that group's 2 donor atoms, 1.01"], "charges_e": ["Mo +0.90"], "dipole_D": 5.02, "symmetry_number": 1}, "HBr": {"spin": "singlet", "reacting_bonds": ["H–Br 1.42 Å, order 0.99"], "dipole_D": 0.95, "symmetry_number": 1}}, "reaction_enthalpy_at_298_K_kJ_mol": {"ωB97M-V": 8.5, "PW6B95-D3(BJ)": 17.7, "PBE0-D3(BJ)": 20.6, "r²SCAN-D4": 12.1, "CCSD(T)": 9.3, "range": "12.1 kJ/mol, 89% of their mean size", "signs": "agree"}, "of_which_zero_point_kJ_mol": -13.0, "reaction_entropy_at_298_K_J_mol_K": -24.0, "ωB97M-V_reaction_free_energy_at_1_bar_kJ_mol": {"100 °C": 17.9, "200 °C": 20.7, "300 °C": 23.4, "400 °C": 26.1}, "paths": [{"whole_spin": "singlet", "tries": 192, "path": "The lowest found. A lower one may exist.", "stages": [{"saddle_between": "the reactants' complex and the products' complex, by descents in DFT", "imaginary_mode_cm-1": "47i", "enthalpy_over_the_free_reactants_at_298_K_kJ_mol": {"ωB97M-V": 26.6, "PW6B95-D3(BJ)": 31.7, "PBE0-D3(BJ)": 28.6, "r²SCAN-D4": 22.8, "CCSD(T)": 28.1, "range": "8.9 kJ/mol, 32% of their mean size", "signs": "agree"}, "of_which_zero_point_kJ_mol": -8.8, "entropy_at_298_K_J_mol_K": -175.7, "parting": ["Mo–Br 3.06 Å, order 0.32", "H–O 1.65 Å, order 0.11"], "forming": ["Mo–O 1.93 Å, order 0.63; summed over that group's 2 donor atoms, 0.66", "H–Br 1.47 Å, order 0.83"], "charge_on_the_first_reactants_atoms_e": 0.05, "structure_Å": "Mo 0.00 0.00 0.00; Br -0.68 2.83 -0.93; Br 0.54 1.27 1.98; O 1.14 0.18 -1.19; O 0.23 -1.54 0.56; C -3.68 -0.84 -1.97; H -4.18 -0.64 -2.93; H -3.42 -1.91 -1.89; H -4.35 -0.61 -1.13; C -2.44 -0.01 -1.85; O -1.80 -0.19 -0.70; O -2.05 0.76 -2.72; H -1.24 2.02 -2.02"}], "lowest_complexes_found": [{"what": "the reactants' complex", "enthalpy_over_the_free_reactants_at_298_K_kJ_mol": {"ωB97M-V": -42.5, "PW6B95-D3(BJ)": -36.0, "PBE0-D3(BJ)": -38.1, "r²SCAN-D4": -39.1, "range": "6.5 kJ/mol, 17% of their mean size", "signs": "agree"}, "entropy_at_298_K_J_mol_K": -158.0, "parting": ["Mo–Br 2.47 Å, order 0.86", "H–O 0.98 Å, order 0.90"], "forming": ["Mo–O 2.34 Å, order 0.21", "H–Br 2.34 Å, order 0.10"], "charge_on_the_first_reactants_atoms_e": -0.13}]}], "rates": {"°C": [100, 200, 300, 400], "log10_rate_constant_cm3_per_molecule_and_s": {"ωB97M-V": [-19.4, -18.5, -17.9, -17.4], "PW6B95-D3(BJ)": [-20.1, -19.1, -18.3, -17.8], "PBE0-D3(BJ)": [-19.7, -18.7, -18.1, -17.6], "r²SCAN-D4": [-18.9, -18.1, -17.5, -17.1], "CCSD(T)": [-19.6, -18.7, -18.0, -17.5], "range": [1.2, 1.0, 0.8, 0.7]}, "ωB97M-V_log10_chance_per_collision": [-9.9, -9.0, -8.5, -8.0], "ωB97M-V_limited_at_300_°C_by": "a saddle", "ωB97M-V_tunnelling_factor_at_the_highest_saddle": [1.0, 1.0, 1.0, 1.0]}, "run_times": ["search over shapes, conformers and spins, with the learned potential OrbMol-v2, 4 runs (2 to 11 atoms): 14 to 32 s each on 4 vCPUs (AMD EPYC, Intel Xeon).", "ωB97X-D3(BJ) relaxations and vibrations, and single points in four functionals, in PySCF, 2 runs (5 to 11 atoms): 280 to 738 s each on 8 vCPUs (AMD EPYC).", "ωB97X-D3(BJ) relaxations and vibrations, and single points in four functionals, in PySCF, 2 runs (2 to 8 atoms): 10 to 142 s each on 4 vCPUs (AMD EPYC).", "search for a reaction's path, with the learned potential OrbMol-v2, 2 runs (13 atoms): 357 to 691 s each on 16 vCPUs (AMD EPYC).", "ωB97X-D3(BJ) saddle search and vibrations, and single points in four functionals, in PySCF (13 atoms): 4,180 s on 16 vCPUs (Intel Xeon).", "ωB97X-D3(BJ) relaxation of a complex, its vibrations, and single points in four functionals, in PySCF (13 atoms): 1,864 s on 16 vCPUs (AMD EPYC).", "CCSD(T) in a triple-zeta basis, and MP2 in that and a quadruple-zeta one, in PySCF, 2 runs (11 to 13 atoms): 2,789 to 7,479 s each on 32 vCPUs (AMD EPYC).", "CCSD(T) in a triple-zeta basis, and MP2 in that and a quadruple-zeta one, in PySCF, 2 runs (5 to 8 atoms): 94 to 796 s each on 8 vCPUs (AMD EPYC).", "CCSD(T) in a triple-zeta basis, and MP2 in that and a quadruple-zeta one, in PySCF (2 atoms): 6 s on 4 vCPUs (AMD EPYC)."]}